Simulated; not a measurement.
{"series": "Wet etching by NH₂O⁻, with 3 further water molecules: Si(SiH₃)–H, with H or OH on the centre", "what_changes": "the number of OH groups on the centre", "about": "These values are gathered from the members' own records, and the series may have further members that aren't given here. A pair of members is compared in the methods that have both. The methods disagree on it if two put it in opposite orders, each by more than any stated margin, and it's otherwise too close to tell if one is within that margin. Signs are counted likewise. A percentage is null where the mean size is within the margin. Agreement between methods doesn't show that they're right.", "quantities": [{"quantity": "the free-energy barrier at 25 °C, in kJ/mol, as the largest rise from the separate reactants, their complex or an intermediate", "methods_and_checks": ["Each cluster is a free molecule, whose name gives the bond that breaks after a dash, or as atoms 1 and 2 of its SMILES, and one step's rate isn't a film's etch rate. The functionals' values are def2-TZVPD single points by PySCF 2.15.1, in SMD water unless another continuum is named, on B3LYP-D4's structures, which a learned potential proposed, and with B3LYP-D4's vibrations. Any CCSD(T) is Psi4 1.11's DLPNO, with MP2's correction to the basis limit and ωB97M-V's solvation. The separate reactants are the cluster alone, and the etchant with its waters, each at 1 mol/L but for water, which is pure. Every method's barrier is along the path whose top is the lowest found by ωB97M-V, though it may start from a minimum beside that path, and every method's highest free energy is on that same path, which needn't be the lowest by the other methods. These calculations missed their check against measurements. ωB97M-V's barriers are 13 kJ/mol (17%) off on average for molecules in water, and order 49 of 53 clearly different pairs rightly, but its differences are about as far off as the measured ones are large. Against films' etch rates it's 27 kJ/mol (30%) off for Si, Ge and their compounds, and 44 (54%) too low for metals' oxides. It orders only 24 of 35 clear pairs of films rightly, and wrongly makes nitride faster than silica in dilute HF, and Ge slower than Si in H₂O₂."], "members": [{"member": "SiH₂(SiH₃)–H", "note": "Associative.", "ωB97M-V": 75.3, "PBE0-D3(BJ)": 71.6, "r²SCAN-D4": 63.8, "LC-ωPBE-D3(BJ)": 79.2, "CCSD(T)": 87.1, "ωB97M-V in C-PCM": 73.3}, {"member": "Si(SiH₃)(OH)₂–H", "note": "Associative. Its record lists a doubt.", "ωB97M-V": 65.3, "PBE0-D3(BJ)": 67.5, "r²SCAN-D4": 63.0, "LC-ωPBE-D3(BJ)": 71.3, "CCSD(T)": 76.4, "ωB97M-V in C-PCM": 62.7}], "agreement": {"margin": 4.0, "all methods": {"on_each_member's_sign": {"agree": 2, "disagree": 0}, "on_each_pair's_order": {"agree": 0, "disagree": 0, "too_close_to_tell": 1}}, "PBE0-D3(BJ) against ωB97M-V": {"on_each_member's_sign": {"agree": 2, "disagree": 0}, "on_each_pair's_order": {"agree": 1, "disagree": 0}, "mean_difference": -0.75, "mean_absolute_difference_as_percent_of_the_mean_size": 4.2, "mean_absolute_difference_in_changes_between_members_as_percent_of_their_mean_size": 59.0}, "r²SCAN-D4 against ωB97M-V": {"on_each_member's_sign": {"agree": 2, "disagree": 0}, "on_each_pair's_order": {"agree": 0, "disagree": 0, "too_close_to_tell": 1}, "mean_difference": -6.9, "mean_absolute_difference_as_percent_of_the_mean_size": 9.8, "mean_absolute_difference_in_changes_between_members_as_percent_of_their_mean_size": 92.0}, "LC-ωPBE-D3(BJ) against ωB97M-V": {"on_each_member's_sign": {"agree": 2, "disagree": 0}, "on_each_pair's_order": {"agree": 1, "disagree": 0}, "mean_difference": 4.95, "mean_absolute_difference_as_percent_of_the_mean_size": 7.0, "mean_absolute_difference_in_changes_between_members_as_percent_of_their_mean_size": 21.0}, "CCSD(T) against ωB97M-V": {"on_each_member's_sign": {"agree": 2, "disagree": 0}, "on_each_pair's_order": {"agree": 1, "disagree": 0}, "mean_difference": 11.5, "mean_absolute_difference_as_percent_of_the_mean_size": 16.3, "mean_absolute_difference_in_changes_between_members_as_percent_of_their_mean_size": 7.0}, "ωB97M-V in C-PCM against ωB97M-V": {"on_each_member's_sign": {"agree": 2, "disagree": 0}, "on_each_pair's_order": {"agree": 1, "disagree": 0}, "mean_difference": -2.3, "mean_absolute_difference_as_percent_of_the_mean_size": 3.3, "mean_absolute_difference_in_changes_between_members_as_percent_of_their_mean_size": 6.0}}}, {"quantity": "the path's highest free energy above the separate reactants at 25 °C, in kJ/mol", "methods_and_checks": ["Each cluster is a free molecule, whose name gives the bond that breaks after a dash, or as atoms 1 and 2 of its SMILES, and one step's rate isn't a film's etch rate. The functionals' values are def2-TZVPD single points by PySCF 2.15.1, in SMD water unless another continuum is named, on B3LYP-D4's structures, which a learned potential proposed, and with B3LYP-D4's vibrations. Any CCSD(T) is Psi4 1.11's DLPNO, with MP2's correction to the basis limit and ωB97M-V's solvation. The separate reactants are the cluster alone, and the etchant with its waters, each at 1 mol/L but for water, which is pure. Every method's barrier is along the path whose top is the lowest found by ωB97M-V, though it may start from a minimum beside that path, and every method's highest free energy is on that same path, which needn't be the lowest by the other methods. These calculations missed their check against measurements. ωB97M-V's barriers are 13 kJ/mol (17%) off on average for molecules in water, and order 49 of 53 clearly different pairs rightly, but its differences are about as far off as the measured ones are large. Against films' etch rates it's 27 kJ/mol (30%) off for Si, Ge and their compounds, and 44 (54%) too low for metals' oxides. It orders only 24 of 35 clear pairs of films rightly, and wrongly makes nitride faster than silica in dilute HF, and Ge slower than Si in H₂O₂."], "members": [{"member": "SiH₂(SiH₃)–H", "ωB97M-V": 75.3, "PBE0-D3(BJ)": 71.6, "r²SCAN-D4": 63.8, "LC-ωPBE-D3(BJ)": 79.2, "CCSD(T)": 87.1, "ωB97M-V in C-PCM": 73.3}, {"member": "Si(SiH₃)(OH)₂–H", "ωB97M-V": 46.9, "PBE0-D3(BJ)": 43.3, "r²SCAN-D4": 37.9, "LC-ωPBE-D3(BJ)": 55.1, "CCSD(T)": 57.8, "ωB97M-V in C-PCM": 39.3}], "agreement": {"margin": 4.0, "all methods": {"on_each_member's_sign": {"agree": 2, "disagree": 0}, "on_each_pair's_order": {"agree": 1, "disagree": 0}}, "PBE0-D3(BJ) against ωB97M-V": {"on_each_member's_sign": {"agree": 2, "disagree": 0}, "on_each_pair's_order": {"agree": 1, "disagree": 0}, "mean_difference": -3.65, "mean_absolute_difference_as_percent_of_the_mean_size": 6.0, "mean_absolute_difference_in_changes_between_members_as_percent_of_their_mean_size": 0.4}, "r²SCAN-D4 against ωB97M-V": {"on_each_member's_sign": {"agree": 2, "disagree": 0}, "on_each_pair's_order": {"agree": 1, "disagree": 0}, "mean_difference": -10.2, "mean_absolute_difference_as_percent_of_the_mean_size": 16.8, "mean_absolute_difference_in_changes_between_members_as_percent_of_their_mean_size": 8.8}, "LC-ωPBE-D3(BJ) against ωB97M-V": {"on_each_member's_sign": {"agree": 2, "disagree": 0}, "on_each_pair's_order": {"agree": 1, "disagree": 0}, "mean_difference": 6.05, "mean_absolute_difference_as_percent_of_the_mean_size": 9.9, "mean_absolute_difference_in_changes_between_members_as_percent_of_their_mean_size": 15.1}, "CCSD(T) against ωB97M-V": {"on_each_member's_sign": {"agree": 2, "disagree": 0}, "on_each_pair's_order": {"agree": 1, "disagree": 0}, "mean_difference": 11.3, "mean_absolute_difference_as_percent_of_the_mean_size": 18.6, "mean_absolute_difference_in_changes_between_members_as_percent_of_their_mean_size": 3.2}, "ωB97M-V in C-PCM against ωB97M-V": {"on_each_member's_sign": {"agree": 2, "disagree": 0}, "on_each_pair's_order": {"agree": 1, "disagree": 0}, "mean_difference": -4.8, "mean_absolute_difference_as_percent_of_the_mean_size": 7.9, "mean_absolute_difference_in_changes_between_members_as_percent_of_their_mean_size": 19.7}}}]}